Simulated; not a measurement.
{"formula": "Ac4RhO7", "space_group": "C2/m", "property": "magnetic ground state among collinear orders", "method": {"name": "r²SCAN", "program": "dft", "known_error": "On oxides and halides that come out as metals without a U in our tests, it told rightly whether a magnet has a net moment or is an antiferromagnet in 25 of 44, and gave moments to 32 of 38 that have no magnetic order."}, "notes": ["The moments are spins alone, and a site's is that within a sphere whose radius is about 0.4 of its atom's shortest bond. That holds only a third to three quarters of a 4d or 5d ion's spin.", "A label such as O1 counts that element's sites, in the structure's order.", "The values with spin–orbit coupling rest on a further run, with no atom moved and the spins started along c. All the others leave it out.", "Without a U, r²SCAN can turn an insulating oxide or halide with moments into a metal.", "The magnetic orders were compared without spin–orbit coupling, which is strong on Rh, and can change which is lowest.", "r²SCAN can give a metal moments that are too large, or that the real one lacks, and can choose the wrong order."], "caution": "Some of these results are doubtful; see the notes after them.", "values": {"magnetic_order": "ferromagnetic", "kind_of_order_is_decided_in_this_method": false, "net_moment_μB_per_formula_unit": 1.0, "magnetisation_T": 0.057, "site_moments_μB": {"Rh": 0.6, "O1": 0.2, "O2": 0.03}, "spin_polarisation_at_fermi_level_percent": -100, "whole_band_gap_of_the_insulating_spin_eV": 1.25, "with_spin_orbit": {"sizes_of_spin_moments_μB": {"Rh": 0.59, "O": {"from": 0.0, "to": 0.2}}, "net_spin_moment_μB_per_formula_unit": 0.99}, "without_it_on_the_same_k_points": {"sizes_of_spin_moments_μB": {"Rh": 0.6, "O": {"from": 0.0, "to": 0.2}}, "net_spin_moment_μB_per_formula_unit": 1.0}, "list_of_orders": [{"order": "spins opposed in none of the Rh–Rh pairs at 4.07 Å, none at 7.32 Å and all at 7.42 Å", "energy_meV_per_magnetic_atom": -0.1}, {"order": "parallel spins", "energy_meV_per_magnetic_atom": 0}, {"order": "spins opposed in none of the Rh–Rh pairs at 4.07 Å, all at 7.32 Å and none at 7.42 Å", "energy_meV_per_magnetic_atom": 0.0}, {"order": "spins opposed in none of the Rh–Rh pairs at 4.07 Å, all at 7.32 Å and all at 7.42 Å", "energy_meV_per_magnetic_atom": 0.2}, {"order": "spins opposed in all of the Rh–Rh pairs at 4.07 Å, half at 7.32 Å and half at 7.42 Å (0.4 μB on Rh)", "energy_meV_per_magnetic_atom": 84}]}, "structure": {"cell": {"a": 14.067, "b": 4.069, "c": 9.717, "beta": 132.85}, "sites": [["Rh", "2a", 0, 0, 0], ["Ac", "4i", 0.2531, 0, 0.8441], ["Ac", "4i", 0.4171, 0, 0.6179], ["O", "2b", 0, 0.5, 0], ["O", "4i", 0.0869, 0, 0.8954], ["O", "4i", 0.2068, 0, 0.5591], ["O", "4i", 0.3719, 0, 0.3073]], "relaxed_in": "r²SCAN", "starting_structure": "a guess, made by putting other elements into another crystal's structure, and relaxing or resizing it with learned potentials"}, "ground_state": {"method": "r²SCAN", "program": "dft", "energy_above_hull_meV_per_atom": 29}, "notes_on_the_results": {"notes": ["By their coarse meshes of k-points, the list's energies can be several meV off.", "The polarisation is averaged over about 0.1 eV, and is negative since it favours the minority spin.", "The magnetic order is undecided, since the lowest states are too close to rank with confidence. One of them has opposed spins and no net moment, and the values are for another. The pairs that O bridges at over 140° are Rh–O–Rh at 4.07 Å (180°).", "No state is clearly lower than this one, of those found from seven collinear starts. The list's distances and energies, per Rh, are from rougher runs with fewer k-points, on the structure relaxed from parallel spins. With the full k-points, and relaxed only where that promised a gain, the best other state lies 0.2 meV per Rh lower. That is so slight that parallel spins are shown by convention. The list leaves out further states, from +30 up.", "It is a half-metal, with its gap in the majority spin."]}}